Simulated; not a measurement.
{"formula": "Sr3PdIrO6", "space_group": "C2/c", "property": "effective masses", "method": {"name": "r²SCAN without spin–orbit coupling or phonons, as the bare bands' conductivity masses, averaged over each edge's carriers at 300 K", "program": "The DFT code and BoltzTraP2 26.3.1", "known_error": "We have no test on magnets or on bands as narrow as its electrons', whose masses depend strongly on the functional, and whose real carriers often hop as small polarons."}, "notes": ["A carrier's mass is the harmonic mean over directions.", "The distance to the next band is the least at one k-point, among the states within 0.1 eV of the edge.", "Spin–orbit coupling on its heavy atoms can change the masses markedly.", "The moments are held in their order, which a real crystal may have lost at 300 K. Another order, even of nearly the same energy, can halve or double a heavy mass.", "Coordinates of k are in the reciprocal axes of the conventional cell.", "The remaining notes are on the crystal's structure and ground state.", "The ground state's two gaps alone don't show whether spin–orbit coupling has inverted the bands.", "The magnetic orders were compared without spin–orbit coupling, which is strong on Ir, and can change which is lowest.", "r²SCAN can choose the wrong magnetic order, or give one to a crystal that really has none."], "caution": "Some of these results are doubtful; see the notes after them.", "structure": {"cell": {"a": 9.442, "b": 9.793, "c": 6.757, "beta": 90.35}, "sites": [["Sr", "4e", 0, 0.5978, 0.25], ["Sr", "8f", 0.1843, 0.0763, 0.6249], ["Pd", "4e", 0, 0.1804, 0.25], ["Ir", "4c", 0.25, 0.25, 0], ["O", "8f", 0.0564, 0.1652, 0.9584], ["O", "8f", 0.153, 0.4269, 0.0658], ["O", "8f", 0.2163, 0.1801, 0.2812]], "relaxed_in": "r²SCAN", "starting_structure": "a guess, made by putting other elements into another crystal's structure, and relaxing or resizing it with learned potentials"}, "values": {"electron_mass_mₑ": 22, "electron_masses_by_direction_mₑ": {"at 25° from [10−1]": 14, "along b": 28, "at 6° from [101]": 31}, "electron_density_of_states_mass_mₑ": 14, "effective_density_of_conduction_states_at_300_K_per_cm3": 1.3e+21, "conduction_bottom_at": "zone-boundary point k = (0, 1, 0)", "distance_to_the_next_conduction_band_of_its_spin_eV": 0.67, "hole_mass_mₑ": 2.9, "hole_masses_by_direction_mₑ": {"along b": 2.0, "at 5° from a": 2.4, "at 5° from the normal to the ab plane": 8.2}, "hole_density_of_states_mass_mₑ": 3.2, "effective_density_of_valence_states_at_300_K_per_cm3": 1.4e+20, "valence_top_at": "zone-boundary point k = (0, 1, 0)", "distance_to_the_next_valence_band_of_its_spin_eV": 0.15}, "ground_state": {"method": "r²SCAN", "program": "dft", "energy_above_hull_meV_per_atom": 7, "magnetic_order": "antiferromagnetic"}, "notes_on_the_results": {"notes": ["The gap of these bands, 0.32 eV, is well under HSE06's, 1.58, but HSE06 can overstate the gaps of such compounds, so either may be the nearer.", "The real crystal may be a metal, without these band edges.", "The remaining notes are on the crystal's structure and ground state.", "Without a U, the gap in r²SCAN of a compound with moments on an open d shell can be several times too narrow."]}, "run_times": {"this_property": ["r²SCAN single point with band energies, 6 runs (22 atoms, 128 k-points, spin-polarised): from 34 s (bands at 1 k-point) to 68 s (bands at 320 k-points) on 16 vCPUs (AMD EPYC), summing to 5.7 min.", "BoltzTraP2, band interpolation and Boltzmann transport (22 atoms, 8 bands, 461 irreducible k-points): 8 s on 4 vCPUs (AMD EPYC).", "Together these used 92 vCPU-minutes."]}}